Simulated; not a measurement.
{"formula": "Li3LuS3", "space_group": "R-3", "property": "Bader charges", "method": {"name": "r²SCAN, with Bader's analysis of the density", "program": "our DFT code", "known_error": "In our tests on over 100 crystals, our DFT code's and VASP's mean charges of an element differed by 0.01 e in the median, and by about 0.3 e at most, in perchlorates, where our DFT code's match a calculation with all the electrons."}, "notes": ["A Bader charge is not an oxidation state: in a salt it's usually smaller, and in an alloy it also counts how the atoms share the space.", "Our own script averages the atoms' charges, and gives any maximum of the density on a bond between two like atoms of a non-metal or metalloid to those atoms.", "The remaining notes are on the crystal's structure and ground state.", "The gap in r²SCAN is typically 20 to 30% too narrow, by our tests."], "values": {"mean_charges_e": {"Li": 0.88, "Lu": 2.0, "S": -1.55}, "mean_basin_volumes_Å3": {"Li": 3.6, "Lu": 13.8, "S": 35.1}}, "structure": {"cell": {"a": 6.893, "c": 19.003}, "sites": [["Li", "18f", 0.0103, 0.3025, 0.1206], ["Lu", "6c", 0, 0, 0.3337], ["S", "18f", 0.0045, 0.3679, 0.9178]], "relaxed_in": "r²SCAN", "starting_structure": "a guess, made by putting other elements into a known structure and scaling its cell"}, "ground_state": {"method": "r²SCAN", "program": "our DFT code", "energy_above_hull_meV_per_atom": 29, "magnetic_order": "none"}, "run_times": {"this_property": ["Our DFT code, r²SCAN single point with Bader charges (14 atoms, 196 k-points): 28 s on 4 vCPUs (Intel Xeon)."]}}